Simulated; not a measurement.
{"reaction": "WBr5 + Al(CH3)2Cl → WBr4Cl + Al(CH3)2Br", "what": "Exchange of ligands in the gas: Br on W changes places with Cl on the Al of Al(CH3)2Cl.", "about": "One reaction of two uncharged molecules in the gas. The first is a precursor for atomic layer or chemical vapour deposition, a fragment of one or the product of its earlier exchanges, and the other a co-reactant, etchant, by-product or radical that it may meet. Such reactions run where doses overlap, and are only analogues of those on a surface. The reaction was listed by rule, so the same pair may react faster in another way, and its molecules may never have been made. Each is taken as a monomer, though some, such as BH3 and many of Al's, dimerise. Formulas show which atoms are joined, and no multiple bonds.", "method": {"program": "PySCF 2.15.1, in Gaussian basis sets with density fitting. Elements beyond Kr have scalar-relativistic core potentials, and lighter ones no relativity.", "search": "The learned potential OrbMol-v2 searched each molecule's shapes, conformers and spins. It sought the path from random guesses with the bonds half made, and by drawing the free molecules together, and followed each saddle down on both sides. Isomers of one complex are taken to interconvert freely.", "structures": "The lowest few forms of each molecule and the lowest path's saddles were relaxed in ωB97X-D3(BJ), in def2-TZVP with def2-SVP on C and H. So were that path's intermediates, and the reactants' complex and the deepest one where the potential binds them by over 34 kJ/mol, in one whole spin. That functional also gave the harmonic vibrations (by finite differences), the dipoles, the Mayer bond orders and the Hirshfeld charges, whose free atoms are spherical, spin-restricted Hartree–Fock ones.", "energies": "Single points on those structures in def2-TZVPD, with no counterpoise correction. ωB97M-V is the main method, and each molecule has the spin that is lowest in it. Open shells are unrestricted, and so is a singlet saddle, pair's complex or molecule with a partly filled d shell, where ωB97X-D3(BJ) finds that lower. Those states were tested for stability only in that functional, from which the others start. The d⁰ molecules of Cr, Ru and Os were tested too, unless a doubt says otherwise, but are taken as open shells only where all four functionals prefer that by 8 kJ/mol or more, since exact exchange favours it. Other singlet molecules are restricted and untested. r²SCAN has no exact exchange, and usually puts barriers too low. Spin–orbit coupling is left out, but for the levels of free O, OH and halogen atoms, which are from separate first-order PBE0 runs in our DFT code.", "CCSD(T)": "On restricted Hartree–Fock orbitals with a frozen core, in def2-TZVPP, plus MP2's change on going to def2-QZVPP. It isn't extrapolated to a complete basis. Transition metals' outer s and p shells, and the d shells of Ga to Br and In to I, are correlated in these valence bases with no counterpoise correction, which overbinds their saddles and complexes (by up to 26 kJ/mol, or 39%, in a few tests in MP2).", "thermal_terms": "Ideal gases at 1 bar, of rigid rotors with unscaled harmonic vibrations, each in one conformer. The entropy of modes under about 100 cm⁻¹ is damped by Grimme's formula. All the methods share these terms.", "rates": "Transition-state theory from the free reactants over each saddle, with Eckart's tunnelling. That is in series with their meeting, as hard spheres 5 Å across, and with the products' parting, by detailed balance with such a meeting (or for a single product, with its falling apart at kT/h). They're forward rates, in the limit of high pressure, with any complex in a steady state. An error of 10 kJ/mol changes one eightfold at 300 °C. The shared entropies' error can be tenfold too, and isn't in the spread."}, "known_errors": ["Against measurements on small molecules, ωB97M-V missed three of our five marks. Its reaction enthalpies are off by 7 kJ/mol on average (8%) in 27 cases with no transition metal, which passed, and by 20 (24%) in 14 with one, which missed. Its 16 rates of abstraction are off threefold on average, which passed. Its 12 other rates are off twentyfold, and their changes between like cases by 106%, which missed. The worst are its only two of transition metals: Ti(NMe2)4 with NH3 is ten million times too slow, for no known reason, and Fe(CO)4 with H2, which changes spin, 20,000 times too fast. Its 20 activation energies are off by 7 kJ/mol (42%), which missed. In that order CCSD(T), which lacks that Ti case, is off by 6%, 16%, elevenfold, eightfold and 21%. Four more cases have no calculated rate. Nearly all the rates are of silanes and germanes, and none is of Mo, W, Ru, Rh or Ir, nor of an exchange between centres, a silylation, an addition to an oxo or a transfer of O.", "In 47 random cases with a rate, most of them small, a separate search from other random starts gave one over ten times higher in 1 (2%), by 300,000 times, and over ten times lower in 2.", "DFT refines only the potential's lowest saddle for a stage, unless that fails. "], "molecules": {"WBr5": {"spin": "doublet", "reacting_bonds": ["W–Br 2.39 Å, order 1.20"], "charges_e": ["W +0.39"], "dipole_D": 1.19, "symmetry_number": 2}, "Al(CH3)2Cl": {"spin": "singlet", "reacting_bonds": ["Al–Cl 2.11 Å, order 1.14"], "charges_e": ["Al +0.58"], "dipole_D": 2.18, "symmetry_number": 2}, "WBr4Cl": {"spin": "doublet", "reacting_bonds": ["W–Cl 2.21 Å, order 1.25"], "charges_e": ["W +0.41"], "dipole_D": 0.7, "symmetry_number": 2}, "Al(CH3)2Br": {"spin": "singlet", "reacting_bonds": ["Al–Br 2.27 Å, order 1.12"], "charges_e": ["Al +0.55"], "dipole_D": 2.3, "symmetry_number": 2}}, "reaction_enthalpy_at_298_K_kJ_mol": {"ωB97M-V": 0.0, "PW6B95-D3(BJ)": 3.1, "PBE0-D3(BJ)": 1.3, "r²SCAN-D4": 0.5, "CCSD(T)": 4.2, "range": "4.2 kJ/mol, of values near zero", "signs": "too near zero to tell"}, "of_which_zero_point_kJ_mol": 0.5, "reaction_entropy_at_298_K_J_mol_K": 1.2, "ωB97M-V_reaction_free_energy_at_1_bar_kJ_mol": {"100 °C": -0.6, "200 °C": -0.9, "300 °C": -1.2, "400 °C": -1.6}, "paths": [{"whole_spin": "doublet", "tries": 64, "path": "The lowest found. A lower one may exist.", "stages": [{"no_barrier": "On the potential the free reactants can fall together into an intermediate with both the old and the new bonds with no barrier. ωB97X-D3(BJ) single points at 23 places on that approach, from +5 to -134 kJ/mol over those molecules in their lowest spins, show none over 4 kJ/mol, though one between two of them wouldn't show, and that functional and basis tend to bind more than ωB97M-V does."}, {"no_barrier": "On the potential the free products can fall together into an intermediate with both the old and the new bonds with no barrier. ωB97X-D3(BJ) single points at 22 places on that approach, from +3 to -141 kJ/mol over those molecules in their lowest spins, show none over 4 kJ/mol, though one between two of them wouldn't show, and that functional and basis tend to bind more than ωB97M-V does."}], "lowest_complexes_found": [{"what": "the products' complex", "enthalpy_over_the_free_reactants_at_298_K_kJ_mol": {"ωB97M-V": -96.5, "PW6B95-D3(BJ)": -101.0, "PBE0-D3(BJ)": -99.1, "r²SCAN-D4": -88.9, "range": "12.1 kJ/mol, 13% of their mean size", "signs": "agree"}, "entropy_at_298_K_J_mol_K": -194.0, "parting": ["W–Br 2.64 Å, order 0.60", "Al–Cl 3.91 Å, order 0.00"], "forming": ["W–Cl 2.26 Å, order 1.24", "Al–Br 2.45 Å, order 0.58"], "other_bonds_between_the_two": ["Br–Al 2.45 Å, order 0.58"], "charge_on_the_first_reactants_atoms_e": 0.05, "spin_on_them": 1.0}, {"what": "an intermediate with both the old and the new bonds", "enthalpy_over_the_free_reactants_at_298_K_kJ_mol": {"ωB97M-V": -95.0, "PW6B95-D3(BJ)": -102.2, "PBE0-D3(BJ)": -98.4, "r²SCAN-D4": -89.5, "range": "12.7 kJ/mol, 13% of their mean size", "signs": "agree"}, "entropy_at_298_K_J_mol_K": -195.3, "parting": ["W–Br 2.64 Å, order 0.60", "Al–Cl 2.30 Å, order 0.61"], "forming": ["W–Cl 2.51 Å, order 0.57", "Al–Br 2.46 Å, order 0.57"], "charge_on_the_first_reactants_atoms_e": 0.06, "spin_on_them": 0.97}]}], "rates": {"no_saddle": "The methods enter only by the reaction's free energy, so their agreement says nothing of the rate's error.", "°C": [100, 200, 300, 400], "log10_rate_constant_cm3_per_molecule_and_s": {"ωB97M-V": [-9.9, -9.8, -9.8, -9.8], "PW6B95-D3(BJ)": [-10.2, -10.0, -10.0, -9.9], "PBE0-D3(BJ)": [-10.0, -9.9, -9.9, -9.8], "r²SCAN-D4": [-9.9, -9.9, -9.8, -9.8], "CCSD(T)": [-10.3, -10.1, -10.0, -9.9], "range": [0.4, 0.3, 0.2, 0.1]}, "ωB97M-V_log10_chance_per_collision": [-0.3, -0.3, -0.3, -0.3], "ωB97M-V_limited_at_300_°C_by": "the reactants' meeting, so this is only a ceiling, and the need to line up can make the real rate far lower"}, "doubts": ["An open 5d shell has strong spin–orbit coupling, which is left out, and can move these energies by tens of kJ/mol."], "run_times": ["search over shapes, conformers and spins, with the learned potential OrbMol-v2, 4 runs (6 to 10 atoms): 16 to 28 s each on 4 vCPUs (AMD EPYC, Intel Xeon).", "ωB97X-D3(BJ) relaxations and vibrations, and single points in four functionals, in PySCF, 2 runs (6 atoms): 6,955 to 8,581 s each on 16 vCPUs (AMD EPYC).", "ωB97X-D3(BJ) relaxations and vibrations, and single points in four functionals, in PySCF, 2 runs (10 atoms): 141 to 243 s each on 4 vCPUs (AMD EPYC).", "search for a reaction's path, with the learned potential OrbMol-v2 (16 atoms): 356 s on 16 vCPUs (AMD EPYC).", "ωB97X-D3(BJ) single points along a path, in PySCF, 2 runs (16 atoms): 8,672 to 10,948 s each on 16 vCPUs (AMD EPYC, Intel Xeon).", "ωB97X-D3(BJ) relaxation of a complex, its vibrations, and single points in four functionals, in PySCF, 3 runs (16 atoms): 7,419 to 14,850 s each on 16 vCPUs (AMD EPYC, Intel Xeon).", "CCSD(T) in a triple-zeta basis, and MP2 in that and a quadruple-zeta one, in PySCF, 2 runs (6 atoms): 7,500 to 10,660 s each on 32 vCPUs (AMD EPYC, Intel Xeon).", "CCSD(T) in a triple-zeta basis, and MP2 in that and a quadruple-zeta one, in PySCF, 2 runs (10 atoms): 167 to 348 s each on 8 vCPUs (AMD EPYC)."]}